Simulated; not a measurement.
{"formula": "SbP3O9", "space_group": "C222_1", "property": "orbital make-up of the electronic states", "method": {"name": "r²SCAN, with Löwdin's projections of the states", "program": "our DFT code", "known_error": "In our tests on 61 crystals, our DFT code and VASP agreed within 0.05 eV on a centre and 1 point on a share nine times in ten, but another choice of orbitals often changes a share by 10 to 60% of itself, and typically moves a centre by 0.1 eV, or by 0.3 for an early metal's d and 0.7 for a metal's p."}, "notes": ["Our DFT code projects the states on free atoms' orbitals, made orthogonal by Löwdin's method, and our own script averages over energy, so counts and shares are approximate.", "A shell's centre is the mean energy of the middle 80% of its filled states, over all its element's atoms, and its marks are the means around their 10% and 90% points. Its count includes its share of the bonds, so a formally empty shell has one too.", "Energies are from the valence-band top, and states are counted down to −12 eV, or −17 for Sb 5s. A shell may have gaps between its marks, so its centre is a mean and needn't be a level. Weight in a distant band can pull a mark far out, and the centre too.", "The shares of the highest filled and the lowest empty state are means over any states that are degenerate with them. Those within 0.3 eV can differ, since a flatter band nearby can outweigh that state.", "The rest of the states lies in shells that aren't named, such as most elements' outer s, or in no orbital, as between the atoms.", "These states are calculated without spin–orbit coupling, which would split Sb 5p.", "The remaining notes are on the crystal's structure and ground state.", "The gap in r²SCAN is typically 20 to 30% too narrow, by our tests.", "With spin–orbit coupling a gap in r²SCAN is usually too narrow, so it needn't be nearer the real one than the gap without."], "caution": "Some of these results are doubtful; see the notes after them.", "structure": {"cell": {"a": 8.684, "b": 11.261, "c": 7.062}, "sites": [["Sb", "4a", 0.1589, 0, 0], ["P", "4a", 0.7316, 0, 0], ["P", "8c", 0.0174, 0.325, 0.4577], ["O", "4b", 0, 0.3778, 0.25], ["O", "8c", 0.0056, 0.1964, 0.0303], ["O", "8c", 0.119, 0.3942, 0.94], ["O", "8c", 0.1674, 0.3747, 0.5334], ["O", "8c", 0.1819, 0.0279, 0.6777]], "relaxed_in": "r²SCAN", "starting_structure": "a guess, made by putting other elements into another crystal's structure, and relaxing or resizing it with learned potentials"}, "values": {"filled_shells": {"Sb 5s": {"electrons_per_atom": 1.8, "centre_eV": -5.15, "lower_mark_eV": -9.7, "upper_mark_eV": -0.2}, "Sb 5p": {"electrons_per_atom": 1.2, "centre_eV": -4.85, "lower_mark_eV": -7.3, "upper_mark_eV": -0.7}, "P 3p": {"electrons_per_atom": 1.1, "centre_eV": -6.12, "lower_mark_eV": -10.4, "upper_mark_eV": -1.9}, "O 2p": {"electrons_per_atom": 5.0, "centre_eV": -3.33, "lower_mark_eV": -8.1, "upper_mark_eV": -0.9}}, "shares_within_0.3_eV_of_the_valence_band_top_percent": {"O 2p": 63, "Sb 5s": 23, "Sb 5p": 7, "P 3p": 1, "the rest": 6}, "shares_within_0.3_eV_of_the_conduction_band_bottom_percent": {"Sb 5p": 62, "O 2p": 7, "P 3p": 5, "the rest": 25}, "shares_of_the_highest_filled_state_percent": {"O 2p": 53, "Sb 5s": 28, "Sb 5p": 11, "P 3p": 1, "the rest": 6}, "shares_of_the_lowest_empty_state_percent": {"Sb 5p": 61, "O 2p": 7, "P 3p": 4, "Sb 5s": 1, "the rest": 28}}, "ground_state": {"method": "r²SCAN", "program": "our DFT code", "energy_above_hull_meV_per_atom": 9, "magnetic_order": "none"}, "notes_on_the_results": {"notes": ["What a shell has below the lowest energy that is counted, as in the 2s bands of N, O and F, is left out, so its count can be short. That limit may run through a band here, so the marks and centres of P 3p may depend on it.", "The remaining notes are on the crystal's structure and ground state.", "An estimate puts this formula's other structure higher. It rests on a stored DFT result in our DFT code's r²SCAN+rVV10, shifted by a fit to the scale of our DFT code's r²SCAN. Only the shift depends on a structure that a learned potential relaxed."]}, "run_times": {"this_property": ["Our DFT code, r²SCAN single point with density of states (26 atoms, 4×4×4 k-mesh, 8×8×8 k-mesh for the density of states): 60 s on 16 vCPUs (AMD EPYC)."]}}